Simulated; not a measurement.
{"film": "amorphous In–Hf oxide (In:Hf = 5:1)", "defect": "one H in an oxygen vacancy", "series": "Single H atoms in oxygen vacancies in amorphous In–Hf oxide (In:Hf = 5:1), from site to site", "method": "Plane-wave PAW DFT in our DFT code, at the one k-point (¼, ¼, ¼) and at the film's own fixed lattice. r²SCAN found the structures, with the middle of a smooth cutoff at 330 eV in the searches and then at 540 eV. HSE06, DD-PBE0 and HISS are single points at those structures, at 510 eV. DD-PBE0 has 1/ε∞ = 0.243 of exact exchange, by the film's calculated ε∞, and HISS is a double range-separated hybrid. An even number of electrons was relaxed without spin, and then tested for a lower magnetic state in r²SCAN, but in the hybrids only at saddles with a narrow gap. \"HSE06, relaxed\" is no single point, but has each structure converged again in HSE06. At each charge DFT relaxed starting structures about the site, and for a full shell that stayed there a learned potential proposed more. The lowest form at the site was taken, which needn't be the lowest in the cell. Where hops were searched, it then settled, step by step, into any lower minimum that it reaches with its electrons kept, either over less than 0.2 eV or, if that minimum is no hop away, by a way no higher than its lowest hop. Values are for the settled form unless they say otherwise. Only forms with the H on metal were searched, and a hydroxyl beside trapped electrons may lie lower, as one did by 1.1 eV in r²SCAN in a cell of amorphous SnO₂. Further electrons count as the defect's if a metal within 4.2 Å of the H has a good share of them, so their trap may be a new bond beside it. Some starts at −1 moved metals, an O or the H by 1 to 3 Å to make room for one, and how fast such a form arises is unknown. The learned potential followed up only the first round of those starts, and only where that gave a new or lower form. A hop moves an O or H by over 1.5 Å to another site, or changes what an H is bonded to. It keeps any trapped electrons at every minimum and saddle on its way, and in r²SCAN has a barrier back of at least 0.15 eV. Its barrier is r²SCAN's highest saddle over the start, with no zero-point energy or correction for images. Where it has several, those within 0.1 eV of that one were tested too, and some lower ones, as where its prefactor is large. Its rate adds the waiting time over any of them that lengthens the wait by a quarter or more in some method. An untested one may still be the slowest. A rate is along that one way, and counts no time in any minimum but the start. A hop's end may fall further. A single hop may be undone, so these aren't the activation energies of diffusion. Climbing-image nudged elastic bands (NEBs) ran towards the likeliest neighbouring minima. A saddle was sought at each hump, and any that converged was relaxed down both sides, until saddles, or NEBs with no hump, joined the two ends, or a few rounds had run. The lowest hops found are given, with each sort of end in turn. Rates are from harmonic transition-state theory with quantum modes and no thermal expansion, times Skodje and Truhlar's tunnelling factor for a parabolic barrier. A prefactor is one saddle's rate divided by exp(−barrier/kT), so it includes the zero-point energy, which the barrier leaves out. Every method's rate has r²SCAN's prefactor, in which any other mode within 15 cm⁻¹ of zero counts as 15. The modes are the whole cell's, at the lower cutoff. Structures and charges are r²SCAN's. A metal counts as bonded to O and to H within 2.65 and 2.45 Å for In and 2.75 and 2.45 Å for Hf. A bond to O is broken or made if it passes that by 0.15 Å on both sides. Coordinates are in Å from the O, the vacant site, the H or the middle of two H.", "film's_making": "The film is modelled by 6 cubic and periodic cells of 155 atoms, with no surface and no hydrogen of their own. They're fully oxidised (In at +3, Hf at +4), so no cation dopes them, and they have no carriers. A learned potential cooled each from a melt, at 30 K/ps from 1,900 to 700 K, at no pressure. Its cations began mixed at random, and cells so small can't show whether they would separate. 5 more of this film's cells were dropped for beginning to crystallise. r²SCAN relaxed the cells to zero pressure, though a cube keeps a shear stress, mostly of 1 to 2 GPa, and aged them: it put a vacancy (neutral, and +2) or a proton at each O, or a hydride beside each metal atom, relaxed, undid that and relaxed again, and kept forms that were over 0.04 eV lower with no O–O or metal–metal bond. A wider search can still find lower ones. A sputtered or ALD film isn't made so, and its structure may differ.", "known_errors": "A random sample of defects was repeated, across some tens of amorphous oxides of In or Sn with various other cations. At the same structures, 55 r²SCAN barriers differed in VASP by 0.04 eV (root mean square; 5% of their mean). Against the RPA at the same structures, 227 barriers differed by 14% of their mean in r²SCAN, 8% in HSE06, 7% in DD-PBE0 and 18% in HISS (root mean squares). On average r²SCAN's were 7% lower, and HISS's 7% higher. The following tests are of the same methods in amorphous In–Ga–Zn oxides, and not in this film. At 34 sites r²SCAN's search was repeated with twice the effort and another seed. Of their 50 lowest barriers, 37 stayed within 0.05 eV. The rest moved by a median of 24%, and three several-fold, mostly as the defect began in another form. At the full cutoff and with opposite finite differences, 12 hops' r²SCAN prefactors moved by 0.08 of a decade (root mean square; 20%), but the harmonic approximation itself wasn't tested. Converged again in cells eight times as large, in r²SCAN at the lower cutoff, 61 barriers moved by 0.10 eV (root mean square; 12% of their mean), and most where the defect rearranges the film widely. Nine more had saddles whose filled level lay over r²SCAN's conduction edge or within 0.3 eV of it, and at least four of those ionised. Even with their electrons kept at the defect, the nine fell by 25% on average (17% in HSE06 at those structures), and two by over 75%.", "lab_check": "Nothing that this method gives for defects in this film has been checked against measurements. Against six measured amorphous oxides with Sn or Mg, HSE06's gaps were on average 31% too narrow, and HISS's and DD-PBE0's 12 and 15% off (root mean squares). What follows is of the same method in oxides of In, Ga and Zn alone. We found no measured barrier or rate that is known to be this defect's, so these values are unchecked. Models of films' anneals and transistors' drift that were built on like calculations have missed their tests against measurements.", "cell": {"atoms": "In50 Hf10 O95", "side_Å": 12.62, "film's_density_g/cm³": 7.47}, "site": "cell 2, site 71 (In4), an O that was chosen at random, apart from its cell's others", "charges": [{"charge": "+1", "start": {"vacant_O_site_in_the_perfect_film": {"its_metals_(and_how_many_O_each_has)": "In at 2.14 Å (5 O), In at 2.18 Å (6 O), In at 2.21 Å (6 O), In at 2.37 Å (6 O)", "Bader_charge_e": -1.26, "electron's_potential_energy_over_the_mean_at_O_eV": 0.15}, "hydrogen_is": "H on metal", "hydrogen": [{"nearest_O_Å": 2.506, "its_metals": "In at 2.03 Å (5 O), In at 2.13 Å (5 O), In at 2.16 Å (5 O)", "Bader_charge_e": -0.49}]}, "search": "36 relaxations at neighbouring places, 10 NEBs and 12 saddles", "ionising": "It can give electrons to the conduction band, as it becomes a hydroxyl. In r²SCAN the lowest such way found has its top 1.22 eV over the start. That is only an upper bound, and has no rate, since the band lies well over its true edge at this k-point.", "hops": [{"hop": "H moves among the metals", "saddles_on_the_way": 1, "H_moves_Å": [2.75], "film's_change": {"furthest_move": "O by 1.21 Å", "move_over_0.5_Å": "1 O", "bonds_broken": "1 In–O"}, "saddle": {"its_unstable_mode_moves_most": "H", "hydrogen": [{"nearest_O_Å": 2.183, "its_metals": "In at 1.72 Å (4 O)", "Bader_charge_e": -0.38}], "atoms_within_3.5_Å_of_the_moving_H_xyz": "H 0.00 0.00 0.00; In 1.12 -0.84 1.00; O -0.35 0.18 -2.15; O -1.66 1.55 0.07; In 1.34 1.36 -1.58; In -2.16 -0.26 -1.22; O 0.35 0.97 2.36; O 1.68 -1.95 -0.76; Hf -0.11 2.59 1.12; Hf 0.64 -1.58 -2.50; O 1.82 2.40 0.42; O -0.98 -2.51 -1.55; O -0.04 2.97 -1.07; O 0.32 -1.99 2.54; O 2.96 -0.17 1.55; O -3.38 -0.39 0.51", "imaginary_wavenumber_cm⁻¹": 392}, "end": {"hydrogen_is": "H on metal", "hydrogen": [{"nearest_O_Å": 2.323, "its_metals": "In at 1.78 Å (4 O), In at 1.88 Å (6 O)", "Bader_charge_e": -0.44}]}, "end_over_the_start_eV": {"r²SCAN": 0.72, "HSE06": 0.68, "DD-PBE0": 0.69, "HISS": 0.69, "HSE06, relaxed": 0.67}, "barrier_eV": {"r²SCAN": 0.87, "HSE06": 0.82, "DD-PBE0": 0.82, "HISS": 0.84, "HSE06, relaxed": 0.82}, "barrier's_range_across_methods": {"eV": 0.05, "percent_of_their_mean": 6}, "repeats": [{"method": "Exact exchange with RPA correlation in our DFT code, on r²SCAN's orbitals, with a screening cutoff of 200 eV and at the same k-point and structures. The program warns of so coarse a mesh, but in one InGaZnO₄ cell a 2×2×2 one moved a level and two barriers by under 0.01 eV (about 1% of a barrier).", "barrier_eV": 0.83}], "zero-point_change_eV": 0.01, "rates": {"100 °C": {"prefactor_THz": 2.8, "log10_of_the_rate_per_second": {"r²SCAN": 0.6, "HSE06": 1.4, "DD-PBE0": 1.3, "HISS": 1.1, "HSE06, relaxed": 1.4}, "range_in_decades": 0.7, "H's_rate_over_D's": 1.1}, "250 °C": {"prefactor_THz": 3.5, "log10_of_the_rate_per_second": {"r²SCAN": 4.1, "HSE06": 4.6, "DD-PBE0": 4.6, "HISS": 4.4, "HSE06, relaxed": 4.6}, "range_in_decades": 0.5, "H's_rate_over_D's": 1.2}, "400 °C": {"prefactor_THz": 4.0, "log10_of_the_rate_per_second": {"r²SCAN": 6.1, "HSE06": 6.4, "DD-PBE0": 6.4, "HISS": 6.3, "HSE06, relaxed": 6.5}, "range_in_decades": 0.4, "H's_rate_over_D's": 1.2}}}, {"hop": "H moves among the metals", "saddles_on_the_way": 2, "H_moves_Å": [3.61], "film's_change": {"furthest_move": "O by 0.68 Å", "move_over_0.5_Å": "3 O and 1 In", "bonds_broken": "1 In–O", "bonds_made": "2 In–O and 1 Hf–O"}, "saddle": {"its_unstable_mode_moves_most": "H", "hydrogen": [{"nearest_O_Å": 2.017, "its_metals": "In at 1.67 Å (4 O), Hf at 2.09 Å (6 O)", "Bader_charge_e": -0.38}], "atoms_within_3.5_Å_of_the_moving_H_xyz": "H 0.00 0.00 0.00; In -1.54 0.63 0.03; O 1.87 0.66 0.39; Hf 1.62 -0.94 -0.92; O 0.08 -2.24 -0.44; O -2.06 -0.54 -1.77; O -0.63 2.42 1.25; O 2.20 -1.81 0.99; In 2.09 -0.08 2.28; O 0.62 -1.23 -2.85; O -2.51 0.51 1.86; O -2.26 2.17 -1.23; Hf -0.96 -2.39 -2.18; O 2.77 0.38 -2.05", "imaginary_wavenumber_cm⁻¹": 419}, "end": {"hydrogen_is": "H on metal", "hydrogen": [{"nearest_O_Å": 2.338, "its_metals": "In at 1.83 Å (5 O), Hf at 2.20 Å (6 O)", "Bader_charge_e": -0.46}]}, "end_over_the_start_eV": {"r²SCAN": 0.33, "HSE06": 0.19, "DD-PBE0": 0.19, "HISS": 0.1, "HSE06, relaxed": 0.18}, "barrier_eV": {"r²SCAN": 1.24, "HSE06": 0.98, "DD-PBE0": 0.99, "HISS": 0.79, "HSE06, relaxed": 0.96}, "barrier's_range_across_methods": {"eV": 0.44, "percent_of_their_mean": 44}, "zero-point_change_eV": 0.09, "rates": {"100 °C": {"prefactor_THz": 0.23, "log10_of_the_rate_per_second": {"r²SCAN": -5.3, "HSE06": -1.9, "DD-PBE0": -2.0, "HISS": 0.6, "HSE06, relaxed": -1.6}, "range_in_decades": 5.9, "H's_rate_over_D's": 1.0}, "250 °C": {"prefactor_THz": 0.43, "log10_of_the_rate_per_second": {"r²SCAN": -0.3, "HSE06": 2.2, "DD-PBE0": 2.1, "HISS": 4.0, "HSE06, relaxed": 2.4}, "range_in_decades": 4.2, "H's_rate_over_D's": 1.1}, "400 °C": {"prefactor_THz": 0.59, "log10_of_the_rate_per_second": {"r²SCAN": 2.5, "HSE06": 4.4, "DD-PBE0": 4.3, "HISS": 5.8, "HSE06, relaxed": 4.6}, "range_in_decades": 3.3, "H's_rate_over_D's": 1.2}}}, {"hop": "from H on metal to a hydroxyl", "saddles_on_the_way": 1, "H_moves_Å": [3.69], "film's_change": {"furthest_move": "O by 0.60 Å", "move_over_0.5_Å": "1 O", "bonds_broken": "1 In–O"}, "saddle": {"its_unstable_mode_moves_most": "H", "hydrogen": [{"nearest_O_Å": 1.587, "its_metals": "In at 1.69 Å (4 O)", "Bader_charge_e": -0.05}], "atoms_within_3.5_Å_of_the_moving_H_xyz": "H 0.00 0.00 0.00; O -0.61 -0.22 -1.45; In 0.30 1.21 1.14; O 1.56 -1.64 0.18; In -2.38 -0.79 -0.46; Hf 0.53 -1.96 -1.64; O -0.78 2.55 -0.51; O -0.91 -2.86 -0.51; O 2.63 1.11 1.06; O -2.23 -1.57 1.52; O 2.06 -0.67 -2.26; Hf 3.08 -0.47 -0.40; In -1.21 1.64 -2.45; O -1.03 1.11 2.81; O -3.14 0.98 0.31", "imaginary_wavenumber_cm⁻¹": 615}, "end": {"hydrogen_is": "a hydroxyl", "hydrogen": [{"nearest_O_Å": 0.973, "next_O_Å": 2.33, "between_those_O_Å": 2.76, "nearest_O's_metals": "In at 2.24 Å (6 O), In at 2.26 Å (6 O), Hf at 2.28 Å (6 O)", "Bader_charge_e": 0.5}], "trapped_electrons": {"of_the_highest_filled_level": "In with 4 O has 25% (and gains 0.83 e)"}}, "end_over_the_start_eV": {"r²SCAN": 0.54, "HSE06": 0.4, "DD-PBE0": 0.43, "HISS": 0.61, "HSE06, relaxed": 0.38}, "barrier_eV": {"r²SCAN": 1.47, "HSE06": 1.39, "DD-PBE0": 1.4, "HISS": 1.48, "HSE06, relaxed": 1.39}, "barrier's_range_across_methods": {"eV": 0.09, "percent_of_their_mean": 6}, "zero-point_change_eV": 0.01, "rates": {"100 °C": {"prefactor_THz": 6.1, "log10_of_the_rate_per_second": {"r²SCAN": -7.0, "HSE06": -6.0, "DD-PBE0": -6.1, "HISS": -7.3, "HSE06, relaxed": -6.0}, "range_in_decades": 1.2, "H's_rate_over_D's": 1.4}, "250 °C": {"prefactor_THz": 6.5, "log10_of_the_rate_per_second": {"r²SCAN": -1.3, "HSE06": -0.6, "DD-PBE0": -0.7, "HISS": -1.5, "HSE06, relaxed": -0.6}, "range_in_decades": 0.9, "H's_rate_over_D's": 1.3}, "400 °C": {"prefactor_THz": 6.9, "log10_of_the_rate_per_second": {"r²SCAN": 1.9, "HSE06": 2.4, "DD-PBE0": 2.3, "HISS": 1.7, "HSE06, relaxed": 2.4}, "range_in_decades": 0.7, "H's_rate_over_D's": 1.3}}, "notes": ["At the end, in r²SCAN, the highest filled level lies over the conduction edge or within 0.3 eV of it, so in a larger cell the band may take its electrons."]}]}], "note_on_the_runs": "A run of rough relaxations has up to four, with the time of all and the steps of the longest.", "run_times": ["rough r²SCAN relaxations of a search, in our DFT code, 9 runs (155 atoms): 580 to 1,975 s each on 4 vCPUs (AMD EPYC, Intel Xeon).", "rough r²SCAN bands, with their saddles and descents, in our DFT code, 10 runs (155 atoms): 419 to 5,921 s each on 4 vCPUs (AMD EPYC, Intel Xeon).", "r²SCAN saddle search and single point, in our DFT code, 4 runs (155 atoms): 334 to 711 s each on 8 vCPUs (AMD EPYC, Intel Xeon).", "single points in HSE06, DD-PBE0, HISS, with the search for lower states, in our DFT code, 6 runs (155 atoms): 43 to 52 s each on one H100.", "HSE06 saddle search and single point, in our DFT code, 3 runs (155 atoms): 33 to 36 s each on one H100.", "r²SCAN relaxation and single point, in our DFT code, 3 runs (155 atoms): 268 to 460 s each on 8 vCPUs (AMD EPYC).", "HSE06 relaxation and single point, in our DFT code, 3 runs (155 atoms): 22 to 25 s each on one H100.", "the whole cell's rough r²SCAN force constants, by finite differences, in our DFT code, 4 runs (155 atoms): 160 to 193 s each on one H100.", "single point with r²SCAN, then the RPA, in our DFT code, 2 runs (155 atoms): 85 to 95 s each on one H100."]}